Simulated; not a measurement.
{"series": "Adsorption of the compounds SiX4 on hydroxylated bixbyite Y₂O₃(111), with 3.1 bridging OH per nm², beyond DFT", "what_changes": "the ligands", "about": "These values are gathered from the members' own records, and the series may have further members that aren't given here. A pair of members is compared in the methods that have both. The methods disagree on it if two put it in opposite orders, each by more than any stated margin, and it's otherwise too close to tell if one is within that margin. Signs are counted likewise. A percentage is null where the mean size is within the margin. Agreement between methods doesn't show that they're right.", "quantities": [{"quantity": "adsorption energy, in eV", "methods_and_checks": ["Plane-wave PAW DFT, with one adsorbate in a periodic slab's cell. A learned potential proposed the poses, r²SCAN+rVV10 relaxed the best, and the other functionals took its lowest structure, which they relaxed again on metals and left as it was elsewhere, so another form may be lower in them. Each value is for the lowest structure found in which the adsorbate stays whole, counted from the clean slab and the free adsorbate, and is negative for binding. A member that reacted in every start, or in effect in its lowest structure, is missing. Reactions weren't searched for and no barrier was calculated, so a member with no remark on a lower product may be only metastable too. Members can also differ in their cell, as each one's coverage shows, and unlike surfaces in their slab's thickness and in how fully they're ended. The methods beyond DFT are single points on r²SCAN+rVV10's structures. The RPA takes the whole slab and PBEsol's orbitals, and rSE adds renormalised single excitations. A CCSD(T)-corrected value is RPA+rSE's on the slab, or failing that r²SCAN+rVV10's, plus CCSD(T)'s difference from it on a capped cluster."], "members": [{"member": "SiH4", "note": "0.5 per nm²; Si bonded to the surface's O at 1.78 Å; in r²SCAN+rVV10 its class is unchecked against measurements; in RPA+rSE its class is unchecked against measurements", "RPA+rSE": -0.76, "RPA": -0.62, "r²SCAN+rVV10": -0.89, "rev-vdW-DF2": -0.64, "RPBE-D3": -0.49, "HSE06-D3": -1.04, "ωB97M-V": -0.88}, {"member": "SiCl4", "note": "0.5 per nm²; Si bonded to the surface's O at 1.63 Å, hydrogen-bonded; the search also met a lower product of a reaction, at -4.20 eV in r²SCAN+rVV10; in r²SCAN+rVV10 its class is unchecked against measurements; in RPA+rSE its class is unchecked against measurements", "RPA+rSE": -1.94, "RPA": -1.76, "r²SCAN+rVV10": -2.07, "rev-vdW-DF2": -1.8, "RPBE-D3": -1.63, "HSE06-D3": -2.38, "ωB97M-V": -2.11}], "agreement": {"margin": 0.05, "all methods": {"on_each_member's_sign": {"agree": 2, "disagree": 0}, "on_each_pair's_order": {"agree": 1, "disagree": 0}}, "RPA against RPA+rSE": {"on_each_member's_sign": {"agree": 2, "disagree": 0}, "on_each_pair's_order": {"agree": 1, "disagree": 0}, "mean_difference": 0.16, "mean_absolute_difference_as_percent_of_the_mean_size": 11.9, "mean_absolute_difference_in_changes_between_members_as_percent_of_their_mean_size": 3.4}, "r²SCAN+rVV10 against RPA+rSE": {"on_each_member's_sign": {"agree": 2, "disagree": 0}, "on_each_pair's_order": {"agree": 1, "disagree": 0}, "mean_difference": -0.13, "mean_absolute_difference_as_percent_of_the_mean_size": 9.6, "mean_absolute_difference_in_changes_between_members_as_percent_of_their_mean_size": 0.0}, "rev-vdW-DF2 against RPA+rSE": {"on_each_member's_sign": {"agree": 2, "disagree": 0}, "on_each_pair's_order": {"agree": 1, "disagree": 0}, "mean_difference": 0.13, "mean_absolute_difference_as_percent_of_the_mean_size": 9.6, "mean_absolute_difference_in_changes_between_members_as_percent_of_their_mean_size": 1.7}, "RPBE-D3 against RPA+rSE": {"on_each_member's_sign": {"agree": 2, "disagree": 0}, "on_each_pair's_order": {"agree": 1, "disagree": 0}, "mean_difference": 0.29, "mean_absolute_difference_as_percent_of_the_mean_size": 21.5, "mean_absolute_difference_in_changes_between_members_as_percent_of_their_mean_size": 3.4}, "HSE06-D3 against RPA+rSE": {"on_each_member's_sign": {"agree": 2, "disagree": 0}, "on_each_pair's_order": {"agree": 1, "disagree": 0}, "mean_difference": -0.36, "mean_absolute_difference_as_percent_of_the_mean_size": 26.7, "mean_absolute_difference_in_changes_between_members_as_percent_of_their_mean_size": 13.6}, "ωB97M-V against RPA+rSE": {"on_each_member's_sign": {"agree": 2, "disagree": 0}, "on_each_pair's_order": {"agree": 1, "disagree": 0}, "mean_difference": -0.145, "mean_absolute_difference_as_percent_of_the_mean_size": 10.7, "mean_absolute_difference_in_changes_between_members_as_percent_of_their_mean_size": 4.2}}}]}